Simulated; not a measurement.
{"series": "Thermal ALD on Rh(111) with O2 and then H2", "what_changes": "the metal's precursor", "about": "These values are gathered from the members' own records, and the series may have further members that aren't given here. A pair of members is compared in the methods that have both. The methods disagree on it if two put it in opposite orders, each by more than any stated margin, and it's otherwise too close to tell if one is within that margin. Signs are counted likewise. A percentage is null where the mean size is within the margin. Agreement between methods doesn't show that they're right.", "quantities": [{"quantity": "the lowest temperature at which the film grows, limited or not, in K", "methods_and_checks": ["Our own mean-field simulations of thermal ALD on one face of the film, every 25 °C from 50 to 650 °C, with rate constants from plane-wave DFT: rev-vdW-DF2's structures and vibrations, and each functional's single points. The model has only the film's own surface and buries free carbon only where a quantity says so, so it can miss the decomposition that ends a real window. It assumes that by-products never return, so that an uphill cycle can run, that a dose of Si or B limits itself, and that just one layer of a compound film can react in a cycle, and mixes freely. It also assumes that H and a co-reactant's own species don't crowd the precursor's, though in DFT's layers they do. Many windows rest on that, so a note gives rev-vdW-DF2's value with shared crowding where it differs. Each cycle has its own list of steps, whose choice can change a carbon-bearing precursor's growth hundreds of times, and decide whether there is any. A full layer can jam, since a step's products need their whole size in it, which can give a false lack of growth. Growth counts as the film's where it's near its composition, the precursor doesn't go on depositing with its residues, and no one foreign solid stays favoured, with over one atom a nm² of its foreign elements on the face, through all the doses (in unlimited growth, the precursor's) of the last cycle, or of most of the last ones where they swing. One usually is after some dose, so a real film may be impure. Growth doesn't count as self-limited where a longer dose of the precursor, or of a co-reactant with Al or Zn, was found to raise the deposit steeply, to several layers. All four functionals put every checked deposition from a halide, a carbonyl or RuO4 too far uphill, by about half of its enthalpy's mean size, so a lack of growth, or etching, may be false even where they agree. This model missed our pass mark against published processes (70% of each outcome right, and temperatures within 50 K, better than guessing their median and 75% in order). So did an earlier version, whose cases guided its changes. It ran at its own doses, on flat faces, and is fitted to no case, but wasn't built blind to any. Growth counted, self-limited or not, at any temperature that the paper tried, unless one foreign solid stayed favoured. The figures are rev-vdW-DF2's. Its new cases are too few for a pass. Of 6 processes that grew the metal, it grew it in 3, but all of those are just old cases with one more dose. In 6 that grew an oxide or a nitride, it grew no metal, but nothing else either. For 7 precursors, its temperatures of decomposition were a mean 219 K from the published ones (42% of the absolute temperature; +162 K with its sign), or 120 K (23%; +40 K) if their carbon can become graphite, against 85 K for guessing their median. Many of the published ones are only upper bounds, and one is disputed. On the old cases, which are no test of the changes, it grew the metal in 19 of the 24 that did (RPBE in 4, and rev-vdW-DF2 in 2 if every adsorbate crowds every other), and wrongly in 3 of the 11 that didn't. It was off by 78 K (16%; +58 K) in 18 lowest reported temperatures of growth, against 47 K for guessing, and by 267 K (50%; +255 K) in 8 of decomposition, or 126 K (24%; +37 K) with graphite, against 86 K. Temperatures outside 50 to 650 °C count as those ends, and without graphite 9 of the 15 precursors didn't decompose below 650 °C. Most of the processes that grew the metal burn the ligands of Ru, Rh or Ir, and none confirms the model's growth from a chloride, or of a silicide or an aluminide. The model also missed our pass mark on published processes for Co, Cu, Ni, Pt, W and four nitrides, with no silicide or aluminide among them. They were listed beforehand, but the model was then changed after runs on closely related cycles, and a few weren't calculated. In rev-vdW-DF2 it grew the metal in 13 of 15 that did (7 if every adsorbate crowds every other, and 4 in RPBE), though two of those were only a Cu precursor's own decomposition. The count stayed at 13 until more of nitrogen's steps were added, which made it 14, but that came after these results had been seen, so the gain is no test. It grew the metal in just 2 of 12 more that had been set aside as poorer tests. It grew a conducting nitride in 2 of 10 that did, and only from 450 °C. Of 28 that gave an oxide, another nitride or nothing, it wrongly grew the conductor in 11 (4 with that crowding), and nothing in 14. With O₂ or O₃ as the only co-reactant, all 12 processes of Co, Cu, Ni and W really gave oxides, but it gave the metal in 7. It was off by a mean 122 K (23% of the absolute temperature; +89 K with its sign) in 11 lowest reported temperatures of growth, most of all on the nitrides, against 79 K for guessing their median. In 11 temperatures of decomposition, many only bounds and none on Cu or Ni, it was off by 264 K (51%; +264 K), or 135 K (26%; +84 K) with graphite, against 66 K. Those figures count as 650 °C the 2 that didn't grow below that, and the 7 that didn't decompose (1 with graphite)."], "members": [{"member": "Rh(C2H4)2(acac)", "note": "None up to 923 K in RPBE. With shared crowding, 448 K. The cycles already deposit from 348 K in rev-vdW-DF2 (solid C), and only the favouring of that solid keeps this from counting. How much of it would form wasn't calculated. The model keeps such atoms on top, for another dose to remove, so a real film may be less pure, or that solid. The precursor's carbon has no sink in the model's main runs, so any that stays shuts the face, and limits the growth by assumption. A lack of deposition by the precursor alone, or a window's upper end, is therefore no sign that it's stable. That rate is an upper bound, and the pressure can be several powers of ten off, so any etching, onset or end of growth there is unsure. Up to 400 °C the film is etched as RhO2 in only some functionals (375 to 400 °C in RPBE), so that may be their error. At 375 °C that gas's vapour pressure is about 1e-17 Pa in rev-vdW-DF2, 1e-23 Pa in r²SCAN+rVV10, 1e-18 Pa in optB88-vdW and 1e-5 Pa in RPBE.", "rev-vdW-DF2": 373.0, "r²SCAN+rVV10": 373.0, "optB88-vdW": 348.0}, {"member": "Rh(C2H4)2Cp", "note": "None up to 923 K in RPBE. With shared crowding, 548 K. The model keeps such atoms on top, for another dose to remove, so a real film may be less pure, or that solid. The precursor's carbon has no sink in the model's main runs, so any that stays shuts the face, and limits the growth by assumption. A lack of deposition by the precursor alone, or a window's upper end, is therefore no sign that it's stable. That rate is an upper bound, and the pressure can be several powers of ten off, so any etching, onset or end of growth there is unsure. Up to 400 °C the film is etched as RhO2 in only some functionals (375 to 400 °C in RPBE), so that may be their error. At 375 °C that gas's vapour pressure is about 1e-17 Pa in rev-vdW-DF2, 1e-23 Pa in r²SCAN+rVV10, 1e-18 Pa in optB88-vdW and 1e-5 Pa in RPBE.", "rev-vdW-DF2": 373.0, "r²SCAN+rVV10": 398.0, "optB88-vdW": 373.0}, {"member": "Rh(CH2CHCH2)(CO)2", "note": "The cycles already deposit from 323 K in rev-vdW-DF2 (solid C), 323 K in r²SCAN+rVV10 (solid Rh2O3) and 348 K in RPBE (solid C), and only the favouring of that solid keeps this from counting. How much of it would form wasn't calculated. At 175 °C rev-vdW-DF2 favours solid C after Rh(CH2CHCH2)(CO)2, by 1.19 eV an atom; and RhO2 after O2, by 0.36 eV an atom. The model keeps such atoms on top, for another dose to remove, so a real film may be less pure, or that solid. Its outcome depends on steps whose tops weren't found. The precursor's carbon has no sink in the model's main runs, so any that stays shuts the face, and limits the growth by assumption. A lack of deposition by the precursor alone, or a window's upper end, is therefore no sign that it's stable. That rate is an upper bound, and the pressure can be several powers of ten off, so any etching, onset or end of growth there is unsure.", "rev-vdW-DF2": 348.0, "r²SCAN+rVV10": 348.0, "optB88-vdW": 373.0, "RPBE": 398.0}, {"member": "Rh(CH2CHCH2)3", "note": "With shared crowding, 348 K. The cycles already deposit from 323 K in rev-vdW-DF2 (solid C), 323 K in optB88-vdW (solid C) and 373 K in RPBE (solid C), and only the favouring of that solid keeps this from counting. How much of it would form wasn't calculated. The model keeps such atoms on top, for another dose to remove, so a real film may be less pure, or that solid. Its outcome depends on steps whose tops weren't found. As the precursor lands, a ligand already lets go of much of its hold on the metal, so its binding includes that, and its first barriers aren't those of the whole molecule. Whether a search finds such a form is partly chance, and can make similar precursors' binding differ by over 2 eV. The precursor's carbon has no sink in the model's main runs, so any that stays shuts the face, and limits the growth by assumption. A lack of deposition by the precursor alone, or a window's upper end, is therefore no sign that it's stable. In the other limit, if its carbon can also become graphite with no barrier, which may be too easy, the precursor alone first goes on depositing at 175 °C in rev-vdW-DF2. That rate is an upper bound, and the pressure can be several powers of ten off, so any etching, onset or end of growth there is unsure. Up to 400 °C the film is etched as RhO2 in only some functionals (400 °C in RPBE), so that may be their error. At 400 °C that gas's vapour pressure is about 1e-16 Pa in rev-vdW-DF2, 1e-21 Pa in r²SCAN+rVV10, 1e-17 Pa in optB88-vdW and 1e-4 Pa in RPBE.", "rev-vdW-DF2": 373.0, "r²SCAN+rVV10": 348.0, "optB88-vdW": 423.0, "RPBE": 498.0}, {"member": "Rh(CH2CHCHCH2)Cp", "note": "Perhaps lower in RPBE. With shared crowding, 573 K. The model keeps such atoms on top, for another dose to remove, so a real film may be less pure, or that solid. As the precursor lands, a ligand already lets go of much of its hold on the metal, so its binding includes that, and its first barriers aren't those of the whole molecule. Whether a search finds such a form is partly chance, and can make similar precursors' binding differ by over 2 eV. The precursor's carbon has no sink in the model's main runs, so any that stays shuts the face, and limits the growth by assumption. A lack of deposition by the precursor alone, or a window's upper end, is therefore no sign that it's stable. In the other limit, if its carbon can also become graphite with no barrier, which may be too easy, the precursor alone first goes on depositing at 450 °C in rev-vdW-DF2. That rate is an upper bound, and the pressure can be several powers of ten off, so any etching, onset or end of growth there is unsure. Up to 400 °C the film is etched as RhO2 in only some functionals (400 °C in RPBE), so that may be their error. At 400 °C that gas's vapour pressure is about 1e-16 Pa in rev-vdW-DF2, 1e-21 Pa in r²SCAN+rVV10, 1e-17 Pa in optB88-vdW and 1e-4 Pa in RPBE.", "rev-vdW-DF2": 373.0, "r²SCAN+rVV10": 423.0, "optB88-vdW": 423.0, "RPBE": 323.0}, {"member": "Rh(EtCp)(CO)2", "note": "None up to 923 K in RPBE. With shared crowding, 598 K. The cycles already deposit from 373 K in RPBE (solid C), and only the favouring of that solid keeps this from counting. How much of it would form wasn't calculated. The model keeps such atoms on top, for another dose to remove, so a real film may be less pure, or that solid. The precursor's carbon has no sink in the model's main runs, so any that stays shuts the face, and limits the growth by assumption. A lack of deposition by the precursor alone, or a window's upper end, is therefore no sign that it's stable. That rate is an upper bound, and the pressure can be several powers of ten off, so any etching, onset or end of growth there is unsure.", "rev-vdW-DF2": 398.0, "r²SCAN+rVV10": 448.0, "optB88-vdW": 398.0}, {"member": "Rh(EtCp)(chd)", "note": "None up to 923 K in RPBE. With shared crowding, 423 K. The model keeps such atoms on top, for another dose to remove, so a real film may be less pure, or that solid. The precursor's carbon has no sink in the model's main runs, so any that stays shuts the face, and limits the growth by assumption. A lack of deposition by the precursor alone, or a window's upper end, is therefore no sign that it's stable. That rate is an upper bound, and the pressure can be several powers of ten off, so any etching, onset or end of growth there is unsure. Up to 400 °C the film is etched as RhO2 in only some functionals (375 to 400 °C in RPBE), so that may be their error. At 375 °C that gas's vapour pressure is about 1e-17 Pa in rev-vdW-DF2, 1e-23 Pa in r²SCAN+rVV10, 1e-18 Pa in optB88-vdW and 1e-5 Pa in RPBE.", "rev-vdW-DF2": 398.0, "r²SCAN+rVV10": 423.0, "optB88-vdW": 398.0}, {"member": "Rh(EtCp)(cod)", "note": "None up to 923 K in RPBE. With shared crowding, 623 K. The model keeps such atoms on top, for another dose to remove, so a real film may be less pure, or that solid. The precursor's carbon has no sink in the model's main runs, so any that stays shuts the face, and limits the growth by assumption. A lack of deposition by the precursor alone, or a window's upper end, is therefore no sign that it's stable. That rate is an upper bound, and the pressure can be several powers of ten off, so any etching, onset or end of growth there is unsure. Such swings need the model's uniform layer, and may not be real. Up to 400 °C the film is etched as RhO2 in only some functionals (375 to 400 °C in RPBE), so that may be their error. At 375 °C that gas's vapour pressure is about 1e-17 Pa in rev-vdW-DF2, 1e-23 Pa in r²SCAN+rVV10, 1e-18 Pa in optB88-vdW and 1e-5 Pa in RPBE.", "rev-vdW-DF2": 423.0, "r²SCAN+rVV10": 448.0, "optB88-vdW": 398.0}, {"member": "Rh(Me-amd)(CO)2", "note": "With shared crowding, 523 K. The cycles already deposit from 423 K in optB88-vdW (solid C) and 373 K in RPBE (solid C), and only the favouring of that solid keeps this from counting. How much of it would form wasn't calculated. The model keeps such atoms on top, for another dose to remove, so a real film may be less pure, or that solid. Its outcome depends on steps whose tops weren't found. The precursor's carbon has no sink in the model's main runs, so any that stays shuts the face, and limits the growth by assumption. A lack of deposition by the precursor alone, or a window's upper end, is therefore no sign that it's stable. That rate is an upper bound, and the pressure can be several powers of ten off, so any etching, onset or end of growth there is unsure. Only thresholds tell the two apart, so it may still rise in step with the dose. At 175 °C in optB88-vdW the cycles don't settle, but swing, and their mean is given. Such swings need the model's uniform layer, and may not be real.", "rev-vdW-DF2": 448.0, "r²SCAN+rVV10": 448.0, "optB88-vdW": 448.0, "RPBE": 423.0}, {"member": "Rh(MeCp)(chd)", "note": "None up to 923 K in RPBE. With shared crowding, 548 K. The model keeps such atoms on top, for another dose to remove, so a real film may be less pure, or that solid. The precursor's carbon has no sink in the model's main runs, so any that stays shuts the face, and limits the growth by assumption. A lack of deposition by the precursor alone, or a window's upper end, is therefore no sign that it's stable. In the other limit, if its carbon can also become graphite with no barrier, which may be too easy, the precursor alone first goes on depositing at 375 °C in rev-vdW-DF2. That rate is an upper bound, and the pressure can be several powers of ten off, so any etching, onset or end of growth there is unsure. Such swings need the model's uniform layer, and may not be real. Up to 400 °C the film is etched as RhO2 in only some functionals (375 to 400 °C in RPBE), so that may be their error. At 375 °C that gas's vapour pressure is about 1e-17 Pa in rev-vdW-DF2, 1e-23 Pa in r²SCAN+rVV10, 1e-18 Pa in optB88-vdW and 1e-5 Pa in RPBE.", "rev-vdW-DF2": 373.0, "r²SCAN+rVV10": 423.0, "optB88-vdW": 373.0}, {"member": "Rh(acac)(CO)2", "note": "With shared crowding, 473 K. The cycles already deposit from 323 K in rev-vdW-DF2 (solid C), 348 K in optB88-vdW (solid C) and 448 K in RPBE (solid C), and only the favouring of that solid keeps this from counting. How much of it would form wasn't calculated. The model keeps such atoms on top, for another dose to remove, so a real film may be less pure, or that solid. The precursor's carbon has no sink in the model's main runs, so any that stays shuts the face, and limits the growth by assumption. A lack of deposition by the precursor alone, or a window's upper end, is therefore no sign that it's stable. That rate is an upper bound, and the pressure can be several powers of ten off, so any etching, onset or end of growth there is unsure. Up to 400 °C the film is etched as RhO2 in only some functionals (400 °C in RPBE), so that may be their error. At 400 °C that gas's vapour pressure is about 1e-16 Pa in rev-vdW-DF2, 1e-21 Pa in r²SCAN+rVV10, 1e-17 Pa in optB88-vdW and 1e-4 Pa in RPBE.", "rev-vdW-DF2": 373.0, "r²SCAN+rVV10": 373.0, "optB88-vdW": 373.0, "RPBE": 498.0}, {"member": "Rh(acac)(cod)", "note": "None up to 923 K in RPBE. With shared crowding, 648 K. The model keeps such atoms on top, for another dose to remove, so a real film may be less pure, or that solid. The precursor's carbon has no sink in the model's main runs, so any that stays shuts the face, and limits the growth by assumption. A lack of deposition by the precursor alone, or a window's upper end, is therefore no sign that it's stable. In the other limit, if its carbon can also become graphite with no barrier, which may be too easy, the precursor alone first goes on depositing at 375 °C in rev-vdW-DF2. That rate is an upper bound, and the pressure can be several powers of ten off, so any etching, onset or end of growth there is unsure. Up to 400 °C the film is etched as RhO2 in only some functionals (375 to 400 °C in RPBE), so that may be their error. At 375 °C that gas's vapour pressure is about 1e-17 Pa in rev-vdW-DF2, 1e-23 Pa in r²SCAN+rVV10, 1e-18 Pa in optB88-vdW and 1e-5 Pa in RPBE.", "rev-vdW-DF2": 423.0, "r²SCAN+rVV10": 423.0, "optB88-vdW": 423.0}, {"member": "Rh(acac)3", "note": "None up to 923 K in RPBE. With shared crowding, 448 K. The model keeps such atoms on top, for another dose to remove, so a real film may be less pure, or that solid. The precursor's carbon has no sink in the model's main runs, so any that stays shuts the face, and limits the growth by assumption. A lack of deposition by the precursor alone, or a window's upper end, is therefore no sign that it's stable. In the other limit, if its carbon can also become graphite with no barrier, which may be too easy, the precursor alone first goes on depositing at 225 °C in rev-vdW-DF2. That rate is an upper bound, and the pressure can be several powers of ten off, so any etching, onset or end of growth there is unsure. Up to 400 °C the film is etched as RhO2 in only some functionals (375 to 400 °C in RPBE), so that may be their error. At 375 °C that gas's vapour pressure is about 1e-17 Pa in rev-vdW-DF2, 1e-23 Pa in r²SCAN+rVV10, 1e-18 Pa in optB88-vdW and 1e-5 Pa in RPBE.", "rev-vdW-DF2": 398.0, "r²SCAN+rVV10": 423.0, "optB88-vdW": 398.0}, {"member": "Rh(cod)Cp", "note": "None up to 923 K in RPBE. With shared crowding, 573 K. The model keeps such atoms on top, for another dose to remove, so a real film may be less pure, or that solid. The precursor's carbon has no sink in the model's main runs, so any that stays shuts the face, and limits the growth by assumption. A lack of deposition by the precursor alone, or a window's upper end, is therefore no sign that it's stable. In the other limit, if its carbon can also become graphite with no barrier, which may be too easy, the precursor alone first goes on depositing at 375 °C in rev-vdW-DF2. That rate is an upper bound, and the pressure can be several powers of ten off, so any etching, onset or end of growth there is unsure. Such swings need the model's uniform layer, and may not be real. Up to 400 °C the film is etched as RhO2 in only some functionals (375 to 400 °C in RPBE), so that may be their error. At 375 °C that gas's vapour pressure is about 1e-17 Pa in rev-vdW-DF2, 1e-23 Pa in r²SCAN+rVV10, 1e-18 Pa in optB88-vdW and 1e-5 Pa in RPBE.", "rev-vdW-DF2": 448.0, "r²SCAN+rVV10": 448.0, "optB88-vdW": 423.0}, {"member": "Rh(hfac)(CO)2", "note": "With shared crowding, 398 K. The cycles already deposit from 323 K in rev-vdW-DF2 (solid C), and only the favouring of that solid keeps this from counting. How much of it would form wasn't calculated. The model keeps such atoms on top, for another dose to remove, so a real film may be less pure, or that solid. Its outcome depends on steps whose tops weren't found. The precursor's carbon has no sink in the model's main runs, so any that stays shuts the face, and limits the growth by assumption. A lack of deposition by the precursor alone, or a window's upper end, is therefore no sign that it's stable. In the other limit, if its carbon can also become graphite with no barrier, which may be too easy, the precursor alone still stops up to 650 °C in rev-vdW-DF2. Other residues, or fragments that don't reach bare C, can still shut the face, so that is no sign of stability either. That rate is an upper bound, and the pressure can be several powers of ten off, so any etching, onset or end of growth there is unsure. Up to 400 °C the film is etched as RhO2 in only some functionals (400 °C in RPBE), so that may be their error. At 400 °C that gas's vapour pressure is about 1e-16 Pa in rev-vdW-DF2, 1e-21 Pa in r²SCAN+rVV10, 1e-17 Pa in optB88-vdW and 1e-4 Pa in RPBE.", "rev-vdW-DF2": 348.0, "r²SCAN+rVV10": 373.0, "optB88-vdW": 398.0, "RPBE": 473.0}, {"member": "RhCl3", "note": "Perhaps lower in RPBE. With shared crowding, 373 K. At 175 °C rev-vdW-DF2 favours solid RhO2 after O2, by 0.36 eV an atom. The model keeps such atoms on top, for another dose to remove, so a real film may be less pure, or that solid. That rate is an upper bound, and the pressure can be several powers of ten off, so any etching, onset or end of growth there is unsure. In rev-vdW-DF2, if it is as volatile as RhI3, RhCl3's dose is over 10,000 times its vapour pressure at 50 to 575 °C, so it would probably just condense there. The model doesn't let it, so any growth there may be false.", "rev-vdW-DF2": 348.0, "r²SCAN+rVV10": 423.0, "optB88-vdW": 398.0, "RPBE": 323.0}, {"member": "RhCp(CO)2", "note": "Perhaps lower in r²SCAN+rVV10. With shared crowding, 573 K. The cycles already deposit from 423 K in RPBE (solid C), and only the favouring of that solid keeps this from counting. How much of it would form wasn't calculated. The model keeps such atoms on top, for another dose to remove, so a real film may be less pure, or that solid. The precursor's carbon has no sink in the model's main runs, so any that stays shuts the face, and limits the growth by assumption. A lack of deposition by the precursor alone, or a window's upper end, is therefore no sign that it's stable. In the other limit, if its carbon can also become graphite with no barrier, which may be too easy, the precursor alone first goes on depositing at 400 °C in rev-vdW-DF2. That rate is an upper bound, and the pressure can be several powers of ten off, so any etching, onset or end of growth there is unsure. ", "rev-vdW-DF2": 373.0, "r²SCAN+rVV10": 323.0, "optB88-vdW": 373.0, "RPBE": 498.0}, {"member": "RhH(CO)4", "note": "Perhaps lower in rev-vdW-DF2, r²SCAN+rVV10, optB88-vdW and RPBE. At 75 °C rev-vdW-DF2 favours solid RhO2 after O2, by 0.36 eV an atom. The model keeps such atoms on top, for another dose to remove, so a real film may be less pure, or that solid. The precursor's carbon has no sink in the model's main runs, so any that stays shuts the face, and limits the growth by assumption. A lack of deposition by the precursor alone, or a window's upper end, is therefore no sign that it's stable. In the other limit, if its carbon can also become graphite with no barrier, which may be too easy, the precursor alone first goes on depositing at 75 °C in rev-vdW-DF2. That rate is an upper bound, and the pressure can be several powers of ten off, so any etching, onset or end of growth there is unsure.", "rev-vdW-DF2": 323.0, "r²SCAN+rVV10": 323.0, "optB88-vdW": 323.0, "RPBE": 323.0}, {"member": "RhH(PF3)4", "note": "None up to 923 K in RPBE. Perhaps lower in r²SCAN+rVV10 and optB88-vdW. With shared crowding, 373 K. That rate is an upper bound, and the pressure can be several powers of ten off, so any etching, onset or end of growth there is unsure. Only thresholds tell the two apart, so it may still rise in step with the dose. Up to 400 °C the film is etched as RhO2 in only some functionals (375 to 400 °C in RPBE), so that may be their error. At 375 °C that gas's vapour pressure is about 1e-17 Pa in rev-vdW-DF2, 1e-23 Pa in r²SCAN+rVV10, 1e-18 Pa in optB88-vdW and 1e-5 Pa in RPBE.", "rev-vdW-DF2": 348.0, "r²SCAN+rVV10": 323.0, "optB88-vdW": 323.0}, {"member": "[RhCl(CO)2]2", "note": "Perhaps lower in rev-vdW-DF2. With shared crowding, 373 K. The precursor's carbon has no sink in the model's main runs, so any that stays shuts the face, and limits the growth by assumption. A lack of deposition by the precursor alone, or a window's upper end, is therefore no sign that it's stable. That rate is an upper bound, and the pressure can be several powers of ten off, so any etching, onset or end of growth there is unsure. At 75 °C in optB88-vdW the face grows under a layer of RhCl3*, whose volatility is assumed and whose size is rough, so that growth may be false.", "rev-vdW-DF2": 323.0, "r²SCAN+rVV10": 373.0, "optB88-vdW": 348.0, "RPBE": 348.0}, {"member": "[RhCl(PF3)2]2", "note": "With shared crowding, 373 K. The model keeps such atoms on top, for another dose to remove, so a real film may be less pure, or that solid. That rate is an upper bound, and the pressure can be several powers of ten off, so any etching, onset or end of growth there is unsure. Such swings need the model's uniform layer, and may not be real.", "rev-vdW-DF2": 348.0, "r²SCAN+rVV10": 373.0, "optB88-vdW": 373.0, "RPBE": 348.0}], "agreement": {"all methods but RPBE": {"on_each_member's_sign": {"agree": 21, "disagree": 0}, "on_each_pair's_order": {"agree": 45, "disagree": 3, "too_close_to_tell": 162}}, "all methods": {"on_each_member's_sign": {"agree": 21, "disagree": 0}, "on_each_pair's_order": {"agree": 39, "disagree": 18, "too_close_to_tell": 153}}, "r²SCAN+rVV10 against rev-vdW-DF2": {"on_each_member's_sign": {"agree": 21, "disagree": 0}, "on_each_pair's_order": {"agree": 68, "disagree": 1, "too_close_to_tell": 141}, "mean_difference": 15.5, "mean_absolute_difference_as_percent_of_the_mean_size": 6.6, "mean_absolute_difference_in_changes_between_members_as_percent_of_their_mean_size": 83.5}, "optB88-vdW against rev-vdW-DF2": {"on_each_member's_sign": {"agree": 21, "disagree": 0}, "on_each_pair's_order": {"agree": 56, "disagree": 0, "too_close_to_tell": 154}, "mean_difference": 8.33, "mean_absolute_difference_as_percent_of_the_mean_size": 4.7, "mean_absolute_difference_in_changes_between_members_as_percent_of_their_mean_size": 68.8}, "RPBE against rev-vdW-DF2": {"on_each_member's_sign": {"agree": 11, "disagree": 0}, "on_each_pair's_order": {"agree": 11, "disagree": 4, "too_close_to_tell": 40}, "mean_difference": 43.2, "mean_absolute_difference_as_percent_of_the_mean_size": 17.0, "mean_absolute_difference_in_changes_between_members_as_percent_of_their_mean_size": 228.2}}}, {"quantity": "the lowest temperature at which the precursor by itself goes on depositing its metal, or a carbide, nitride, oxide or phosphide of it, in K", "methods_and_checks": ["Our own mean-field simulations of thermal ALD on one face of the film, every 25 °C from 50 to 650 °C, with rate constants from plane-wave DFT: rev-vdW-DF2's structures and vibrations, and each functional's single points. The model has only the film's own surface and buries free carbon only where a quantity says so, so it can miss the decomposition that ends a real window. It assumes that by-products never return, so that an uphill cycle can run, that a dose of Si or B limits itself, and that just one layer of a compound film can react in a cycle, and mixes freely. It also assumes that H and a co-reactant's own species don't crowd the precursor's, though in DFT's layers they do. Many windows rest on that, so a note gives rev-vdW-DF2's value with shared crowding where it differs. Each cycle has its own list of steps, whose choice can change a carbon-bearing precursor's growth hundreds of times, and decide whether there is any. A full layer can jam, since a step's products need their whole size in it, which can give a false lack of growth. Growth counts as the film's where it's near its composition, the precursor doesn't go on depositing with its residues, and no one foreign solid stays favoured, with over one atom a nm² of its foreign elements on the face, through all the doses (in unlimited growth, the precursor's) of the last cycle, or of most of the last ones where they swing. One usually is after some dose, so a real film may be impure. Growth doesn't count as self-limited where a longer dose of the precursor, or of a co-reactant with Al or Zn, was found to raise the deposit steeply, to several layers. All four functionals put every checked deposition from a halide, a carbonyl or RuO4 too far uphill, by about half of its enthalpy's mean size, so a lack of growth, or etching, may be false even where they agree. This model missed our pass mark against published processes (70% of each outcome right, and temperatures within 50 K, better than guessing their median and 75% in order). So did an earlier version, whose cases guided its changes. It ran at its own doses, on flat faces, and is fitted to no case, but wasn't built blind to any. Growth counted, self-limited or not, at any temperature that the paper tried, unless one foreign solid stayed favoured. The figures are rev-vdW-DF2's. Its new cases are too few for a pass. Of 6 processes that grew the metal, it grew it in 3, but all of those are just old cases with one more dose. In 6 that grew an oxide or a nitride, it grew no metal, but nothing else either. For 7 precursors, its temperatures of decomposition were a mean 219 K from the published ones (42% of the absolute temperature; +162 K with its sign), or 120 K (23%; +40 K) if their carbon can become graphite, against 85 K for guessing their median. Many of the published ones are only upper bounds, and one is disputed. On the old cases, which are no test of the changes, it grew the metal in 19 of the 24 that did (RPBE in 4, and rev-vdW-DF2 in 2 if every adsorbate crowds every other), and wrongly in 3 of the 11 that didn't. It was off by 78 K (16%; +58 K) in 18 lowest reported temperatures of growth, against 47 K for guessing, and by 267 K (50%; +255 K) in 8 of decomposition, or 126 K (24%; +37 K) with graphite, against 86 K. Temperatures outside 50 to 650 °C count as those ends, and without graphite 9 of the 15 precursors didn't decompose below 650 °C. Most of the processes that grew the metal burn the ligands of Ru, Rh or Ir, and none confirms the model's growth from a chloride, or of a silicide or an aluminide. The model also missed our pass mark on published processes for Co, Cu, Ni, Pt, W and four nitrides, with no silicide or aluminide among them. They were listed beforehand, but the model was then changed after runs on closely related cycles, and a few weren't calculated. In rev-vdW-DF2 it grew the metal in 13 of 15 that did (7 if every adsorbate crowds every other, and 4 in RPBE), though two of those were only a Cu precursor's own decomposition. The count stayed at 13 until more of nitrogen's steps were added, which made it 14, but that came after these results had been seen, so the gain is no test. It grew the metal in just 2 of 12 more that had been set aside as poorer tests. It grew a conducting nitride in 2 of 10 that did, and only from 450 °C. Of 28 that gave an oxide, another nitride or nothing, it wrongly grew the conductor in 11 (4 with that crowding), and nothing in 14. With O₂ or O₃ as the only co-reactant, all 12 processes of Co, Cu, Ni and W really gave oxides, but it gave the metal in 7. It was off by a mean 122 K (23% of the absolute temperature; +89 K with its sign) in 11 lowest reported temperatures of growth, most of all on the nitrides, against 79 K for guessing their median. In 11 temperatures of decomposition, many only bounds and none on Cu or Ni, it was off by 264 K (51%; +264 K), or 135 K (26%; +84 K) with graphite, against 66 K. Those figures count as 650 °C the 2 that didn't grow below that, and the 7 that didn't decompose (1 with graphite)."], "members": [{"member": "Rh(C2H4)2(acac)", "note": "No temperature can be given in rev-vdW-DF2, r²SCAN+rVV10, optB88-vdW and RPBE. The precursor's carbon has no sink in the model's main runs, so any that stays shuts the face, and limits the growth by assumption. A lack of deposition by the precursor alone, or a window's upper end, is therefore no sign that it's stable."}, {"member": "Rh(C2H4)2Cp", "note": "No temperature can be given in rev-vdW-DF2, r²SCAN+rVV10, optB88-vdW and RPBE. The precursor's carbon has no sink in the model's main runs, so any that stays shuts the face, and limits the growth by assumption. A lack of deposition by the precursor alone, or a window's upper end, is therefore no sign that it's stable."}, {"member": "Rh(CH2CHCH2)(CO)2", "note": "With shared crowding, 473 K. Its outcome depends on steps whose tops weren't found. The precursor's carbon has no sink in the model's main runs, so any that stays shuts the face, and limits the growth by assumption. A lack of deposition by the precursor alone, or a window's upper end, is therefore no sign that it's stable.", "rev-vdW-DF2": 498.0, "r²SCAN+rVV10": 498.0, "optB88-vdW": 473.0, "RPBE": 473.0}, {"member": "Rh(CH2CHCH2)3", "note": "No temperature can be given in RPBE. With shared crowding, 698 K. Its outcome depends on steps whose tops weren't found. As the precursor lands, a ligand already lets go of much of its hold on the metal, so its binding includes that, and its first barriers aren't those of the whole molecule. Whether a search finds such a form is partly chance, and can make similar precursors' binding differ by over 2 eV. The precursor's carbon has no sink in the model's main runs, so any that stays shuts the face, and limits the growth by assumption. A lack of deposition by the precursor alone, or a window's upper end, is therefore no sign that it's stable. In the other limit, if its carbon can also become graphite with no barrier, which may be too easy, the precursor alone first goes on depositing at 175 °C in rev-vdW-DF2.", "rev-vdW-DF2": 673.0, "r²SCAN+rVV10": 698.0, "optB88-vdW": 573.0}, {"member": "Rh(CH2CHCHCH2)Cp", "note": "No temperature can be given in RPBE. As the precursor lands, a ligand already lets go of much of its hold on the metal, so its binding includes that, and its first barriers aren't those of the whole molecule. Whether a search finds such a form is partly chance, and can make similar precursors' binding differ by over 2 eV. The precursor's carbon has no sink in the model's main runs, so any that stays shuts the face, and limits the growth by assumption. A lack of deposition by the precursor alone, or a window's upper end, is therefore no sign that it's stable. In the other limit, if its carbon can also become graphite with no barrier, which may be too easy, the precursor alone first goes on depositing at 450 °C in rev-vdW-DF2.", "rev-vdW-DF2": 823.0, "r²SCAN+rVV10": 848.0, "optB88-vdW": 798.0}, {"member": "Rh(EtCp)(CO)2", "note": "With shared crowding, 673 K. The precursor's carbon has no sink in the model's main runs, so any that stays shuts the face, and limits the growth by assumption. A lack of deposition by the precursor alone, or a window's upper end, is therefore no sign that it's stable.", "rev-vdW-DF2": 773.0, "r²SCAN+rVV10": 823.0, "optB88-vdW": 673.0, "RPBE": 348.0}, {"member": "Rh(EtCp)(chd)", "note": "No temperature can be given in rev-vdW-DF2, r²SCAN+rVV10, optB88-vdW and RPBE. The precursor's carbon has no sink in the model's main runs, so any that stays shuts the face, and limits the growth by assumption. A lack of deposition by the precursor alone, or a window's upper end, is therefore no sign that it's stable."}, {"member": "Rh(EtCp)(cod)", "note": "No temperature can be given in rev-vdW-DF2, r²SCAN+rVV10, optB88-vdW and RPBE. The precursor's carbon has no sink in the model's main runs, so any that stays shuts the face, and limits the growth by assumption. A lack of deposition by the precursor alone, or a window's upper end, is therefore no sign that it's stable."}, {"member": "Rh(Me-amd)(CO)2", "note": "Its outcome depends on steps whose tops weren't found. The precursor's carbon has no sink in the model's main runs, so any that stays shuts the face, and limits the growth by assumption. A lack of deposition by the precursor alone, or a window's upper end, is therefore no sign that it's stable.", "rev-vdW-DF2": 548.0, "r²SCAN+rVV10": 573.0, "optB88-vdW": 548.0, "RPBE": 373.0}, {"member": "Rh(MeCp)(chd)", "note": "No temperature can be given in rev-vdW-DF2, r²SCAN+rVV10 and RPBE. The precursor's carbon has no sink in the model's main runs, so any that stays shuts the face, and limits the growth by assumption. A lack of deposition by the precursor alone, or a window's upper end, is therefore no sign that it's stable. In the other limit, if its carbon can also become graphite with no barrier, which may be too easy, the precursor alone first goes on depositing at 375 °C in rev-vdW-DF2.", "optB88-vdW": 848.0}, {"member": "Rh(acac)(CO)2", "note": "No temperature can be given in RPBE. The precursor's carbon has no sink in the model's main runs, so any that stays shuts the face, and limits the growth by assumption. A lack of deposition by the precursor alone, or a window's upper end, is therefore no sign that it's stable.", "rev-vdW-DF2": 523.0, "r²SCAN+rVV10": 548.0, "optB88-vdW": 473.0}, {"member": "Rh(acac)(cod)", "note": "No temperature can be given in rev-vdW-DF2, r²SCAN+rVV10, optB88-vdW and RPBE. The precursor's carbon has no sink in the model's main runs, so any that stays shuts the face, and limits the growth by assumption. A lack of deposition by the precursor alone, or a window's upper end, is therefore no sign that it's stable. In the other limit, if its carbon can also become graphite with no barrier, which may be too easy, the precursor alone first goes on depositing at 375 °C in rev-vdW-DF2."}, {"member": "Rh(acac)3", "note": "No temperature can be given in rev-vdW-DF2, r²SCAN+rVV10, optB88-vdW and RPBE. The precursor's carbon has no sink in the model's main runs, so any that stays shuts the face, and limits the growth by assumption. A lack of deposition by the precursor alone, or a window's upper end, is therefore no sign that it's stable. In the other limit, if its carbon can also become graphite with no barrier, which may be too easy, the precursor alone first goes on depositing at 225 °C in rev-vdW-DF2."}, {"member": "Rh(cod)Cp", "note": "No temperature can be given in rev-vdW-DF2, r²SCAN+rVV10, optB88-vdW and RPBE. The precursor's carbon has no sink in the model's main runs, so any that stays shuts the face, and limits the growth by assumption. A lack of deposition by the precursor alone, or a window's upper end, is therefore no sign that it's stable. In the other limit, if its carbon can also become graphite with no barrier, which may be too easy, the precursor alone first goes on depositing at 375 °C in rev-vdW-DF2."}, {"member": "Rh(hfac)(CO)2", "note": "No temperature can be given in rev-vdW-DF2, r²SCAN+rVV10, optB88-vdW and RPBE. Its outcome depends on steps whose tops weren't found. The precursor's carbon has no sink in the model's main runs, so any that stays shuts the face, and limits the growth by assumption. A lack of deposition by the precursor alone, or a window's upper end, is therefore no sign that it's stable. In the other limit, if its carbon can also become graphite with no barrier, which may be too easy, the precursor alone still stops up to 650 °C in rev-vdW-DF2. Other residues, or fragments that don't reach bare C, can still shut the face, so that is no sign of stability either."}, {"member": "RhCl3", "note": "In rev-vdW-DF2, if it is as volatile as RhI3, RhCl3's dose is over 10,000 times its vapour pressure at 50 to 575 °C, so it would probably just condense there. The model doesn't let it, so any growth there may be false.", "rev-vdW-DF2": 523.0, "r²SCAN+rVV10": 573.0, "optB88-vdW": 523.0, "RPBE": 423.0}, {"member": "RhCp(CO)2", "note": "No temperature can be given in rev-vdW-DF2, r²SCAN+rVV10, optB88-vdW and RPBE. The precursor's carbon has no sink in the model's main runs, so any that stays shuts the face, and limits the growth by assumption. A lack of deposition by the precursor alone, or a window's upper end, is therefore no sign that it's stable. In the other limit, if its carbon can also become graphite with no barrier, which may be too easy, the precursor alone first goes on depositing at 400 °C in rev-vdW-DF2."}, {"member": "RhH(CO)4", "note": "Perhaps lower in optB88-vdW and RPBE. The precursor's carbon has no sink in the model's main runs, so any that stays shuts the face, and limits the growth by assumption. A lack of deposition by the precursor alone, or a window's upper end, is therefore no sign that it's stable. In the other limit, if its carbon can also become graphite with no barrier, which may be too easy, the precursor alone first goes on depositing at 75 °C in rev-vdW-DF2.", "rev-vdW-DF2": 348.0, "r²SCAN+rVV10": 373.0, "optB88-vdW": 323.0, "RPBE": 323.0}, {"member": "RhH(PF3)4", "note": "None up to 923 K in RPBE. Perhaps lower in rev-vdW-DF2, r²SCAN+rVV10 and optB88-vdW.", "rev-vdW-DF2": 323.0, "r²SCAN+rVV10": 323.0, "optB88-vdW": 323.0}, {"member": "[RhCl(CO)2]2", "note": "The precursor's carbon has no sink in the model's main runs, so any that stays shuts the face, and limits the growth by assumption. A lack of deposition by the precursor alone, or a window's upper end, is therefore no sign that it's stable. RhCl3 (which is assumed to be as volatile as RhI3) leaves as fast as its vapour pressure in the model allows at 475 to 650 °C in rev-vdW-DF2; 550 to 650 °C in r²SCAN+rVV10; 525 to 650 °C in optB88-vdW. That rate is an upper bound, and the pressure can be several powers of ten off, so any etching, onset or end of growth there is unsure.", "rev-vdW-DF2": 523.0, "r²SCAN+rVV10": 573.0, "optB88-vdW": 523.0, "RPBE": 423.0}, {"member": "[RhCl(PF3)2]2", "note": "RhCl3 (which is assumed to be as volatile as RhI3) leaves as fast as its vapour pressure in the model allows at 550 to 625 °C in r²SCAN+rVV10; 525 °C in optB88-vdW. That rate is an upper bound, and the pressure can be several powers of ten off, so any etching, onset or end of growth there is unsure.", "rev-vdW-DF2": 648.0, "r²SCAN+rVV10": 698.0, "optB88-vdW": 623.0, "RPBE": 548.0}], "agreement": {"all methods but RPBE": {"on_each_member's_sign": {"agree": 11, "disagree": 0}, "on_each_pair's_order": {"agree": 42, "disagree": 0, "too_close_to_tell": 13}}, "all methods": {"on_each_member's_sign": {"agree": 11, "disagree": 0}, "on_each_pair's_order": {"agree": 35, "disagree": 7, "too_close_to_tell": 13}}, "rev-vdW-DF2 against optB88-vdW": {"on_each_member's_sign": {"agree": 11, "disagree": 0}, "on_each_pair's_order": {"agree": 43, "disagree": 0, "too_close_to_tell": 12}, "mean_difference": 31.8, "mean_absolute_difference_as_percent_of_the_mean_size": 6.0, "mean_absolute_difference_in_changes_between_members_as_percent_of_their_mean_size": 24.7}, "r²SCAN+rVV10 against optB88-vdW": {"on_each_member's_sign": {"agree": 11, "disagree": 0}, "on_each_pair's_order": {"agree": 44, "disagree": 0, "too_close_to_tell": 11}, "mean_difference": 61.4, "mean_absolute_difference_as_percent_of_the_mean_size": 11.5, "mean_absolute_difference_in_changes_between_members_as_percent_of_their_mean_size": 30.3}, "RPBE against optB88-vdW": {"on_each_member's_sign": {"agree": 7, "disagree": 0}, "on_each_pair's_order": {"agree": 9, "disagree": 7, "too_close_to_tell": 5}, "mean_difference": -111.0, "mean_absolute_difference_as_percent_of_the_mean_size": 21.0, "mean_absolute_difference_in_changes_between_members_as_percent_of_their_mean_size": 98.2}}}, {"quantity": "the lowest temperature at which one dose of the precursor by itself leaves a C atom a nm² in broken ligands, in K", "methods_and_checks": ["Our own mean-field simulations of thermal ALD on one face of the film, every 25 °C from 50 to 650 °C, with rate constants from plane-wave DFT: rev-vdW-DF2's structures and vibrations, and each functional's single points. The model has only the film's own surface and buries free carbon only where a quantity says so, so it can miss the decomposition that ends a real window. It assumes that by-products never return, so that an uphill cycle can run, that a dose of Si or B limits itself, and that just one layer of a compound film can react in a cycle, and mixes freely. It also assumes that H and a co-reactant's own species don't crowd the precursor's, though in DFT's layers they do. Many windows rest on that, so a note gives rev-vdW-DF2's value with shared crowding where it differs. Each cycle has its own list of steps, whose choice can change a carbon-bearing precursor's growth hundreds of times, and decide whether there is any. A full layer can jam, since a step's products need their whole size in it, which can give a false lack of growth. Growth counts as the film's where it's near its composition, the precursor doesn't go on depositing with its residues, and no one foreign solid stays favoured, with over one atom a nm² of its foreign elements on the face, through all the doses (in unlimited growth, the precursor's) of the last cycle, or of most of the last ones where they swing. One usually is after some dose, so a real film may be impure. Growth doesn't count as self-limited where a longer dose of the precursor, or of a co-reactant with Al or Zn, was found to raise the deposit steeply, to several layers. All four functionals put every checked deposition from a halide, a carbonyl or RuO4 too far uphill, by about half of its enthalpy's mean size, so a lack of growth, or etching, may be false even where they agree. This model missed our pass mark against published processes (70% of each outcome right, and temperatures within 50 K, better than guessing their median and 75% in order). So did an earlier version, whose cases guided its changes. It ran at its own doses, on flat faces, and is fitted to no case, but wasn't built blind to any. Growth counted, self-limited or not, at any temperature that the paper tried, unless one foreign solid stayed favoured. The figures are rev-vdW-DF2's. Its new cases are too few for a pass. Of 6 processes that grew the metal, it grew it in 3, but all of those are just old cases with one more dose. In 6 that grew an oxide or a nitride, it grew no metal, but nothing else either. For 7 precursors, its temperatures of decomposition were a mean 219 K from the published ones (42% of the absolute temperature; +162 K with its sign), or 120 K (23%; +40 K) if their carbon can become graphite, against 85 K for guessing their median. Many of the published ones are only upper bounds, and one is disputed. On the old cases, which are no test of the changes, it grew the metal in 19 of the 24 that did (RPBE in 4, and rev-vdW-DF2 in 2 if every adsorbate crowds every other), and wrongly in 3 of the 11 that didn't. It was off by 78 K (16%; +58 K) in 18 lowest reported temperatures of growth, against 47 K for guessing, and by 267 K (50%; +255 K) in 8 of decomposition, or 126 K (24%; +37 K) with graphite, against 86 K. Temperatures outside 50 to 650 °C count as those ends, and without graphite 9 of the 15 precursors didn't decompose below 650 °C. Most of the processes that grew the metal burn the ligands of Ru, Rh or Ir, and none confirms the model's growth from a chloride, or of a silicide or an aluminide. The model also missed our pass mark on published processes for Co, Cu, Ni, Pt, W and four nitrides, with no silicide or aluminide among them. They were listed beforehand, but the model was then changed after runs on closely related cycles, and a few weren't calculated. In rev-vdW-DF2 it grew the metal in 13 of 15 that did (7 if every adsorbate crowds every other, and 4 in RPBE), though two of those were only a Cu precursor's own decomposition. The count stayed at 13 until more of nitrogen's steps were added, which made it 14, but that came after these results had been seen, so the gain is no test. It grew the metal in just 2 of 12 more that had been set aside as poorer tests. It grew a conducting nitride in 2 of 10 that did, and only from 450 °C. Of 28 that gave an oxide, another nitride or nothing, it wrongly grew the conductor in 11 (4 with that crowding), and nothing in 14. With O₂ or O₃ as the only co-reactant, all 12 processes of Co, Cu, Ni and W really gave oxides, but it gave the metal in 7. It was off by a mean 122 K (23% of the absolute temperature; +89 K with its sign) in 11 lowest reported temperatures of growth, most of all on the nitrides, against 79 K for guessing their median. In 11 temperatures of decomposition, many only bounds and none on Cu or Ni, it was off by 264 K (51%; +264 K), or 135 K (26%; +84 K) with graphite, against 66 K. Those figures count as 650 °C the 2 that didn't grow below that, and the 7 that didn't decompose (1 with graphite)."], "members": [{"member": "Rh(C2H4)2(acac)", "note": "None up to 923 K in RPBE. Perhaps lower in rev-vdW-DF2, r²SCAN+rVV10 and optB88-vdW. The precursor's carbon has no sink in the model's main runs, so any that stays shuts the face, and limits the growth by assumption. A lack of deposition by the precursor alone, or a window's upper end, is therefore no sign that it's stable.", "rev-vdW-DF2": 323.0, "r²SCAN+rVV10": 323.0, "optB88-vdW": 323.0}, {"member": "Rh(C2H4)2Cp", "note": "None up to 923 K in RPBE. Perhaps lower in rev-vdW-DF2, r²SCAN+rVV10 and optB88-vdW. The precursor's carbon has no sink in the model's main runs, so any that stays shuts the face, and limits the growth by assumption. A lack of deposition by the precursor alone, or a window's upper end, is therefore no sign that it's stable.", "rev-vdW-DF2": 323.0, "r²SCAN+rVV10": 323.0, "optB88-vdW": 323.0}, {"member": "Rh(CH2CHCH2)(CO)2", "note": "Perhaps lower in rev-vdW-DF2, r²SCAN+rVV10, optB88-vdW and RPBE. Its outcome depends on steps whose tops weren't found. The precursor's carbon has no sink in the model's main runs, so any that stays shuts the face, and limits the growth by assumption. A lack of deposition by the precursor alone, or a window's upper end, is therefore no sign that it's stable.", "rev-vdW-DF2": 323.0, "r²SCAN+rVV10": 323.0, "optB88-vdW": 323.0, "RPBE": 323.0}, {"member": "Rh(CH2CHCH2)3", "note": "Perhaps lower in rev-vdW-DF2, r²SCAN+rVV10, optB88-vdW and RPBE. Its outcome depends on steps whose tops weren't found. As the precursor lands, a ligand already lets go of much of its hold on the metal, so its binding includes that, and its first barriers aren't those of the whole molecule. Whether a search finds such a form is partly chance, and can make similar precursors' binding differ by over 2 eV. The precursor's carbon has no sink in the model's main runs, so any that stays shuts the face, and limits the growth by assumption. A lack of deposition by the precursor alone, or a window's upper end, is therefore no sign that it's stable. In the other limit, if its carbon can also become graphite with no barrier, which may be too easy, the precursor alone first goes on depositing at 175 °C in rev-vdW-DF2.", "rev-vdW-DF2": 323.0, "r²SCAN+rVV10": 323.0, "optB88-vdW": 323.0, "RPBE": 323.0}, {"member": "Rh(CH2CHCHCH2)Cp", "note": "Perhaps lower in rev-vdW-DF2, r²SCAN+rVV10, optB88-vdW and RPBE. As the precursor lands, a ligand already lets go of much of its hold on the metal, so its binding includes that, and its first barriers aren't those of the whole molecule. Whether a search finds such a form is partly chance, and can make similar precursors' binding differ by over 2 eV. The precursor's carbon has no sink in the model's main runs, so any that stays shuts the face, and limits the growth by assumption. A lack of deposition by the precursor alone, or a window's upper end, is therefore no sign that it's stable. In the other limit, if its carbon can also become graphite with no barrier, which may be too easy, the precursor alone first goes on depositing at 450 °C in rev-vdW-DF2.", "rev-vdW-DF2": 323.0, "r²SCAN+rVV10": 323.0, "optB88-vdW": 323.0, "RPBE": 323.0}, {"member": "Rh(EtCp)(CO)2", "note": "Perhaps lower in rev-vdW-DF2, r²SCAN+rVV10, optB88-vdW and RPBE. The precursor's carbon has no sink in the model's main runs, so any that stays shuts the face, and limits the growth by assumption. A lack of deposition by the precursor alone, or a window's upper end, is therefore no sign that it's stable.", "rev-vdW-DF2": 323.0, "r²SCAN+rVV10": 323.0, "optB88-vdW": 323.0, "RPBE": 323.0}, {"member": "Rh(EtCp)(chd)", "note": "None up to 923 K in RPBE. Perhaps lower in rev-vdW-DF2, r²SCAN+rVV10 and optB88-vdW. The precursor's carbon has no sink in the model's main runs, so any that stays shuts the face, and limits the growth by assumption. A lack of deposition by the precursor alone, or a window's upper end, is therefore no sign that it's stable.", "rev-vdW-DF2": 323.0, "r²SCAN+rVV10": 323.0, "optB88-vdW": 323.0}, {"member": "Rh(EtCp)(cod)", "note": "None up to 923 K in RPBE. Perhaps lower in rev-vdW-DF2, r²SCAN+rVV10 and optB88-vdW. The precursor's carbon has no sink in the model's main runs, so any that stays shuts the face, and limits the growth by assumption. A lack of deposition by the precursor alone, or a window's upper end, is therefore no sign that it's stable.", "rev-vdW-DF2": 323.0, "r²SCAN+rVV10": 323.0, "optB88-vdW": 323.0}, {"member": "Rh(Me-amd)(CO)2", "note": "Perhaps lower in rev-vdW-DF2, r²SCAN+rVV10, optB88-vdW and RPBE. Its outcome depends on steps whose tops weren't found. The precursor's carbon has no sink in the model's main runs, so any that stays shuts the face, and limits the growth by assumption. A lack of deposition by the precursor alone, or a window's upper end, is therefore no sign that it's stable.", "rev-vdW-DF2": 323.0, "r²SCAN+rVV10": 323.0, "optB88-vdW": 323.0, "RPBE": 323.0}, {"member": "Rh(MeCp)(chd)", "note": "None up to 923 K in RPBE. Perhaps lower in rev-vdW-DF2, r²SCAN+rVV10 and optB88-vdW. The precursor's carbon has no sink in the model's main runs, so any that stays shuts the face, and limits the growth by assumption. A lack of deposition by the precursor alone, or a window's upper end, is therefore no sign that it's stable. In the other limit, if its carbon can also become graphite with no barrier, which may be too easy, the precursor alone first goes on depositing at 375 °C in rev-vdW-DF2.", "rev-vdW-DF2": 323.0, "r²SCAN+rVV10": 323.0, "optB88-vdW": 323.0}, {"member": "Rh(acac)(CO)2", "note": "Perhaps lower in rev-vdW-DF2, r²SCAN+rVV10, optB88-vdW and RPBE. The precursor's carbon has no sink in the model's main runs, so any that stays shuts the face, and limits the growth by assumption. A lack of deposition by the precursor alone, or a window's upper end, is therefore no sign that it's stable.", "rev-vdW-DF2": 323.0, "r²SCAN+rVV10": 323.0, "optB88-vdW": 323.0, "RPBE": 323.0}, {"member": "Rh(acac)(cod)", "note": "None up to 923 K in RPBE. Perhaps lower in rev-vdW-DF2, r²SCAN+rVV10 and optB88-vdW. The precursor's carbon has no sink in the model's main runs, so any that stays shuts the face, and limits the growth by assumption. A lack of deposition by the precursor alone, or a window's upper end, is therefore no sign that it's stable. In the other limit, if its carbon can also become graphite with no barrier, which may be too easy, the precursor alone first goes on depositing at 375 °C in rev-vdW-DF2.", "rev-vdW-DF2": 323.0, "r²SCAN+rVV10": 323.0, "optB88-vdW": 323.0}, {"member": "Rh(acac)3", "note": "None up to 923 K in RPBE. Perhaps lower in rev-vdW-DF2, r²SCAN+rVV10 and optB88-vdW. The precursor's carbon has no sink in the model's main runs, so any that stays shuts the face, and limits the growth by assumption. A lack of deposition by the precursor alone, or a window's upper end, is therefore no sign that it's stable. In the other limit, if its carbon can also become graphite with no barrier, which may be too easy, the precursor alone first goes on depositing at 225 °C in rev-vdW-DF2.", "rev-vdW-DF2": 323.0, "r²SCAN+rVV10": 323.0, "optB88-vdW": 323.0}, {"member": "Rh(cod)Cp", "note": "None up to 923 K in RPBE. Perhaps lower in rev-vdW-DF2, r²SCAN+rVV10 and optB88-vdW. The precursor's carbon has no sink in the model's main runs, so any that stays shuts the face, and limits the growth by assumption. A lack of deposition by the precursor alone, or a window's upper end, is therefore no sign that it's stable. In the other limit, if its carbon can also become graphite with no barrier, which may be too easy, the precursor alone first goes on depositing at 375 °C in rev-vdW-DF2.", "rev-vdW-DF2": 323.0, "r²SCAN+rVV10": 323.0, "optB88-vdW": 323.0}, {"member": "Rh(hfac)(CO)2", "note": "Perhaps lower in rev-vdW-DF2 and optB88-vdW. Its outcome depends on steps whose tops weren't found. The precursor's carbon has no sink in the model's main runs, so any that stays shuts the face, and limits the growth by assumption. A lack of deposition by the precursor alone, or a window's upper end, is therefore no sign that it's stable. In the other limit, if its carbon can also become graphite with no barrier, which may be too easy, the precursor alone still stops up to 650 °C in rev-vdW-DF2. Other residues, or fragments that don't reach bare C, can still shut the face, so that is no sign of stability either.", "rev-vdW-DF2": 323.0, "r²SCAN+rVV10": 348.0, "optB88-vdW": 323.0, "RPBE": 498.0}, {"member": "RhCp(CO)2", "note": "With shared crowding, 373 K. The precursor's carbon has no sink in the model's main runs, so any that stays shuts the face, and limits the growth by assumption. A lack of deposition by the precursor alone, or a window's upper end, is therefore no sign that it's stable. In the other limit, if its carbon can also become graphite with no barrier, which may be too easy, the precursor alone first goes on depositing at 400 °C in rev-vdW-DF2.", "rev-vdW-DF2": 348.0, "r²SCAN+rVV10": 348.0, "optB88-vdW": 373.0, "RPBE": 373.0}, {"member": "RhH(CO)4", "note": "None up to 923 K in rev-vdW-DF2, r²SCAN+rVV10, optB88-vdW and RPBE. The precursor's carbon has no sink in the model's main runs, so any that stays shuts the face, and limits the growth by assumption. A lack of deposition by the precursor alone, or a window's upper end, is therefore no sign that it's stable. In the other limit, if its carbon can also become graphite with no barrier, which may be too easy, the precursor alone first goes on depositing at 75 °C in rev-vdW-DF2."}, {"member": "[RhCl(CO)2]2", "note": "None up to 923 K in rev-vdW-DF2, r²SCAN+rVV10, optB88-vdW and RPBE. The precursor's carbon has no sink in the model's main runs, so any that stays shuts the face, and limits the growth by assumption. A lack of deposition by the precursor alone, or a window's upper end, is therefore no sign that it's stable. RhCl3 (which is assumed to be as volatile as RhI3) leaves as fast as its vapour pressure in the model allows at 475 to 650 °C in rev-vdW-DF2; 550 to 650 °C in r²SCAN+rVV10; 525 to 650 °C in optB88-vdW. That rate is an upper bound, and the pressure can be several powers of ten off, so any etching, onset or end of growth there is unsure."}], "agreement": {"all methods but RPBE": {"on_each_member's_sign": {"agree": 16, "disagree": 0}, "on_each_pair's_order": {"agree": 0, "disagree": 0, "too_close_to_tell": 120}}, "all methods": {"on_each_member's_sign": {"agree": 16, "disagree": 0}, "on_each_pair's_order": {"agree": 0, "disagree": 1, "too_close_to_tell": 119}}, "r²SCAN+rVV10 against rev-vdW-DF2": {"on_each_member's_sign": {"agree": 16, "disagree": 0}, "on_each_pair's_order": {"agree": 0, "disagree": 0, "too_close_to_tell": 120}, "mean_difference": 1.56, "mean_absolute_difference_as_percent_of_the_mean_size": 0.5, "mean_absolute_difference_in_changes_between_members_as_percent_of_their_mean_size": null}, "optB88-vdW against rev-vdW-DF2": {"on_each_member's_sign": {"agree": 16, "disagree": 0}, "on_each_pair's_order": {"agree": 0, "disagree": 0, "too_close_to_tell": 120}, "mean_difference": 1.56, "mean_absolute_difference_as_percent_of_the_mean_size": 0.5, "mean_absolute_difference_in_changes_between_members_as_percent_of_their_mean_size": null}, "RPBE against rev-vdW-DF2": {"on_each_member's_sign": {"agree": 8, "disagree": 0}, "on_each_pair's_order": {"agree": 0, "disagree": 0, "too_close_to_tell": 28}, "mean_absolute_difference_as_percent_of_the_mean_size": 7.7, "mean_absolute_difference_in_changes_between_members_as_percent_of_their_mean_size": null}}}, {"quantity": "the lowest temperature at which the precursor by itself goes on depositing if its carbon can also become graphite with no barrier, in K", "methods_and_checks": ["Our own mean-field simulations of thermal ALD on one face of the film, every 25 °C from 50 to 650 °C, with rate constants from plane-wave DFT: rev-vdW-DF2's structures and vibrations, and each functional's single points. The model has only the film's own surface and buries free carbon only where a quantity says so, so it can miss the decomposition that ends a real window. It assumes that by-products never return, so that an uphill cycle can run, that a dose of Si or B limits itself, and that just one layer of a compound film can react in a cycle, and mixes freely. It also assumes that H and a co-reactant's own species don't crowd the precursor's, though in DFT's layers they do. Many windows rest on that, so a note gives rev-vdW-DF2's value with shared crowding where it differs. Each cycle has its own list of steps, whose choice can change a carbon-bearing precursor's growth hundreds of times, and decide whether there is any. A full layer can jam, since a step's products need their whole size in it, which can give a false lack of growth. Growth counts as the film's where it's near its composition, the precursor doesn't go on depositing with its residues, and no one foreign solid stays favoured, with over one atom a nm² of its foreign elements on the face, through all the doses (in unlimited growth, the precursor's) of the last cycle, or of most of the last ones where they swing. One usually is after some dose, so a real film may be impure. Growth doesn't count as self-limited where a longer dose of the precursor, or of a co-reactant with Al or Zn, was found to raise the deposit steeply, to several layers. All four functionals put every checked deposition from a halide, a carbonyl or RuO4 too far uphill, by about half of its enthalpy's mean size, so a lack of growth, or etching, may be false even where they agree. This model missed our pass mark against published processes (70% of each outcome right, and temperatures within 50 K, better than guessing their median and 75% in order). So did an earlier version, whose cases guided its changes. It ran at its own doses, on flat faces, and is fitted to no case, but wasn't built blind to any. Growth counted, self-limited or not, at any temperature that the paper tried, unless one foreign solid stayed favoured. The figures are rev-vdW-DF2's. Its new cases are too few for a pass. Of 6 processes that grew the metal, it grew it in 3, but all of those are just old cases with one more dose. In 6 that grew an oxide or a nitride, it grew no metal, but nothing else either. For 7 precursors, its temperatures of decomposition were a mean 219 K from the published ones (42% of the absolute temperature; +162 K with its sign), or 120 K (23%; +40 K) if their carbon can become graphite, against 85 K for guessing their median. Many of the published ones are only upper bounds, and one is disputed. On the old cases, which are no test of the changes, it grew the metal in 19 of the 24 that did (RPBE in 4, and rev-vdW-DF2 in 2 if every adsorbate crowds every other), and wrongly in 3 of the 11 that didn't. It was off by 78 K (16%; +58 K) in 18 lowest reported temperatures of growth, against 47 K for guessing, and by 267 K (50%; +255 K) in 8 of decomposition, or 126 K (24%; +37 K) with graphite, against 86 K. Temperatures outside 50 to 650 °C count as those ends, and without graphite 9 of the 15 precursors didn't decompose below 650 °C. Most of the processes that grew the metal burn the ligands of Ru, Rh or Ir, and none confirms the model's growth from a chloride, or of a silicide or an aluminide. The model also missed our pass mark on published processes for Co, Cu, Ni, Pt, W and four nitrides, with no silicide or aluminide among them. They were listed beforehand, but the model was then changed after runs on closely related cycles, and a few weren't calculated. In rev-vdW-DF2 it grew the metal in 13 of 15 that did (7 if every adsorbate crowds every other, and 4 in RPBE), though two of those were only a Cu precursor's own decomposition. The count stayed at 13 until more of nitrogen's steps were added, which made it 14, but that came after these results had been seen, so the gain is no test. It grew the metal in just 2 of 12 more that had been set aside as poorer tests. It grew a conducting nitride in 2 of 10 that did, and only from 450 °C. Of 28 that gave an oxide, another nitride or nothing, it wrongly grew the conductor in 11 (4 with that crowding), and nothing in 14. With O₂ or O₃ as the only co-reactant, all 12 processes of Co, Cu, Ni and W really gave oxides, but it gave the metal in 7. It was off by a mean 122 K (23% of the absolute temperature; +89 K with its sign) in 11 lowest reported temperatures of growth, most of all on the nitrides, against 79 K for guessing their median. In 11 temperatures of decomposition, many only bounds and none on Cu or Ni, it was off by 264 K (51%; +264 K), or 135 K (26%; +84 K) with graphite, against 66 K. Those figures count as 650 °C the 2 that didn't grow below that, and the 7 that didn't decompose (1 with graphite)."], "members": [{"member": "Rh(C2H4)2(acac)", "note": "No temperature can be given in RPBE. The precursor's carbon has no sink in the model's main runs, so any that stays shuts the face, and limits the growth by assumption. A lack of deposition by the precursor alone, or a window's upper end, is therefore no sign that it's stable.", "rev-vdW-DF2": 423.0, "r²SCAN+rVV10": 448.0, "optB88-vdW": 423.0}, {"member": "Rh(C2H4)2Cp", "note": "No temperature can be given in RPBE. The precursor's carbon has no sink in the model's main runs, so any that stays shuts the face, and limits the growth by assumption. A lack of deposition by the precursor alone, or a window's upper end, is therefore no sign that it's stable.", "rev-vdW-DF2": 623.0, "r²SCAN+rVV10": 648.0, "optB88-vdW": 648.0}, {"member": "Rh(CH2CHCH2)(CO)2", "note": "Its outcome depends on steps whose tops weren't found. The precursor's carbon has no sink in the model's main runs, so any that stays shuts the face, and limits the growth by assumption. A lack of deposition by the precursor alone, or a window's upper end, is therefore no sign that it's stable.", "rev-vdW-DF2": 473.0, "r²SCAN+rVV10": 498.0, "optB88-vdW": 448.0, "RPBE": 448.0}, {"member": "Rh(CH2CHCH2)3", "note": "Its outcome depends on steps whose tops weren't found. As the precursor lands, a ligand already lets go of much of its hold on the metal, so its binding includes that, and its first barriers aren't those of the whole molecule. Whether a search finds such a form is partly chance, and can make similar precursors' binding differ by over 2 eV. The precursor's carbon has no sink in the model's main runs, so any that stays shuts the face, and limits the growth by assumption. A lack of deposition by the precursor alone, or a window's upper end, is therefore no sign that it's stable. In the other limit, if its carbon can also become graphite with no barrier, which may be too easy, the precursor alone first goes on depositing at 175 °C in rev-vdW-DF2.", "rev-vdW-DF2": 448.0, "r²SCAN+rVV10": 473.0, "optB88-vdW": 448.0, "RPBE": 423.0}, {"member": "Rh(CH2CHCHCH2)Cp", "note": "As the precursor lands, a ligand already lets go of much of its hold on the metal, so its binding includes that, and its first barriers aren't those of the whole molecule. Whether a search finds such a form is partly chance, and can make similar precursors' binding differ by over 2 eV. The precursor's carbon has no sink in the model's main runs, so any that stays shuts the face, and limits the growth by assumption. A lack of deposition by the precursor alone, or a window's upper end, is therefore no sign that it's stable. In the other limit, if its carbon can also become graphite with no barrier, which may be too easy, the precursor alone first goes on depositing at 450 °C in rev-vdW-DF2.", "rev-vdW-DF2": 723.0, "r²SCAN+rVV10": 773.0, "optB88-vdW": 723.0, "RPBE": 648.0}, {"member": "Rh(EtCp)(CO)2", "note": "With shared crowding, 498 K. The precursor's carbon has no sink in the model's main runs, so any that stays shuts the face, and limits the growth by assumption. A lack of deposition by the precursor alone, or a window's upper end, is therefore no sign that it's stable.", "rev-vdW-DF2": 598.0, "r²SCAN+rVV10": 648.0, "optB88-vdW": 498.0, "RPBE": 348.0}, {"member": "Rh(EtCp)(chd)", "note": "No temperature can be given in RPBE. The precursor's carbon has no sink in the model's main runs, so any that stays shuts the face, and limits the growth by assumption. A lack of deposition by the precursor alone, or a window's upper end, is therefore no sign that it's stable.", "rev-vdW-DF2": 598.0, "r²SCAN+rVV10": 623.0, "optB88-vdW": 598.0}, {"member": "Rh(EtCp)(cod)", "note": "No temperature can be given in RPBE. The precursor's carbon has no sink in the model's main runs, so any that stays shuts the face, and limits the growth by assumption. A lack of deposition by the precursor alone, or a window's upper end, is therefore no sign that it's stable.", "rev-vdW-DF2": 598.0, "r²SCAN+rVV10": 623.0, "optB88-vdW": 623.0}, {"member": "Rh(Me-amd)(CO)2", "note": "Its outcome depends on steps whose tops weren't found. The precursor's carbon has no sink in the model's main runs, so any that stays shuts the face, and limits the growth by assumption. A lack of deposition by the precursor alone, or a window's upper end, is therefore no sign that it's stable.", "rev-vdW-DF2": 548.0, "r²SCAN+rVV10": 573.0, "optB88-vdW": 548.0, "RPBE": 373.0}, {"member": "Rh(MeCp)(chd)", "note": "No temperature can be given in RPBE. The precursor's carbon has no sink in the model's main runs, so any that stays shuts the face, and limits the growth by assumption. A lack of deposition by the precursor alone, or a window's upper end, is therefore no sign that it's stable. In the other limit, if its carbon can also become graphite with no barrier, which may be too easy, the precursor alone first goes on depositing at 375 °C in rev-vdW-DF2.", "rev-vdW-DF2": 648.0, "r²SCAN+rVV10": 673.0, "optB88-vdW": 648.0}, {"member": "Rh(acac)(CO)2", "note": "The precursor's carbon has no sink in the model's main runs, so any that stays shuts the face, and limits the growth by assumption. A lack of deposition by the precursor alone, or a window's upper end, is therefore no sign that it's stable.", "rev-vdW-DF2": 423.0, "r²SCAN+rVV10": 448.0, "optB88-vdW": 423.0, "RPBE": 423.0}, {"member": "Rh(acac)(cod)", "note": "No temperature can be given in RPBE. The precursor's carbon has no sink in the model's main runs, so any that stays shuts the face, and limits the growth by assumption. A lack of deposition by the precursor alone, or a window's upper end, is therefore no sign that it's stable. In the other limit, if its carbon can also become graphite with no barrier, which may be too easy, the precursor alone first goes on depositing at 375 °C in rev-vdW-DF2.", "rev-vdW-DF2": 648.0, "r²SCAN+rVV10": 673.0, "optB88-vdW": 723.0}, {"member": "Rh(acac)3", "note": "No temperature can be given in RPBE. The precursor's carbon has no sink in the model's main runs, so any that stays shuts the face, and limits the growth by assumption. A lack of deposition by the precursor alone, or a window's upper end, is therefore no sign that it's stable. In the other limit, if its carbon can also become graphite with no barrier, which may be too easy, the precursor alone first goes on depositing at 225 °C in rev-vdW-DF2.", "rev-vdW-DF2": 498.0, "r²SCAN+rVV10": 498.0, "optB88-vdW": 473.0}, {"member": "Rh(cod)Cp", "note": "No temperature can be given in RPBE. The precursor's carbon has no sink in the model's main runs, so any that stays shuts the face, and limits the growth by assumption. A lack of deposition by the precursor alone, or a window's upper end, is therefore no sign that it's stable. In the other limit, if its carbon can also become graphite with no barrier, which may be too easy, the precursor alone first goes on depositing at 375 °C in rev-vdW-DF2.", "rev-vdW-DF2": 648.0, "r²SCAN+rVV10": 673.0, "optB88-vdW": 673.0}, {"member": "Rh(hfac)(CO)2", "note": "No temperature can be given in rev-vdW-DF2, r²SCAN+rVV10, optB88-vdW and RPBE. Its outcome depends on steps whose tops weren't found. The precursor's carbon has no sink in the model's main runs, so any that stays shuts the face, and limits the growth by assumption. A lack of deposition by the precursor alone, or a window's upper end, is therefore no sign that it's stable. In the other limit, if its carbon can also become graphite with no barrier, which may be too easy, the precursor alone still stops up to 650 °C in rev-vdW-DF2. Other residues, or fragments that don't reach bare C, can still shut the face, so that is no sign of stability either."}, {"member": "RhCp(CO)2", "note": "The precursor's carbon has no sink in the model's main runs, so any that stays shuts the face, and limits the growth by assumption. A lack of deposition by the precursor alone, or a window's upper end, is therefore no sign that it's stable. In the other limit, if its carbon can also become graphite with no barrier, which may be too easy, the precursor alone first goes on depositing at 400 °C in rev-vdW-DF2.", "rev-vdW-DF2": 673.0, "r²SCAN+rVV10": 673.0, "optB88-vdW": 673.0, "RPBE": 598.0}, {"member": "RhH(CO)4", "note": "Perhaps lower in optB88-vdW and RPBE. The precursor's carbon has no sink in the model's main runs, so any that stays shuts the face, and limits the growth by assumption. A lack of deposition by the precursor alone, or a window's upper end, is therefore no sign that it's stable. In the other limit, if its carbon can also become graphite with no barrier, which may be too easy, the precursor alone first goes on depositing at 75 °C in rev-vdW-DF2.", "rev-vdW-DF2": 348.0, "r²SCAN+rVV10": 373.0, "optB88-vdW": 323.0, "RPBE": 323.0}, {"member": "[RhCl(CO)2]2", "note": "The precursor's carbon has no sink in the model's main runs, so any that stays shuts the face, and limits the growth by assumption. A lack of deposition by the precursor alone, or a window's upper end, is therefore no sign that it's stable. RhCl3 (which is assumed to be as volatile as RhI3) leaves as fast as its vapour pressure in the model allows at 475 to 650 °C in rev-vdW-DF2; 550 to 650 °C in r²SCAN+rVV10; 525 to 650 °C in optB88-vdW. That rate is an upper bound, and the pressure can be several powers of ten off, so any etching, onset or end of growth there is unsure.", "rev-vdW-DF2": 523.0, "r²SCAN+rVV10": 573.0, "optB88-vdW": 523.0, "RPBE": 423.0}], "agreement": {"all methods but RPBE": {"on_each_member's_sign": {"agree": 17, "disagree": 0}, "on_each_pair's_order": {"agree": 101, "disagree": 1, "too_close_to_tell": 34}}, "all methods": {"on_each_member's_sign": {"agree": 17, "disagree": 0}, "on_each_pair's_order": {"agree": 91, "disagree": 8, "too_close_to_tell": 37}}, "r²SCAN+rVV10 against rev-vdW-DF2": {"on_each_member's_sign": {"agree": 17, "disagree": 0}, "on_each_pair's_order": {"agree": 108, "disagree": 0, "too_close_to_tell": 28}, "mean_difference": 26.5, "mean_absolute_difference_as_percent_of_the_mean_size": 4.8, "mean_absolute_difference_in_changes_between_members_as_percent_of_their_mean_size": 10.7}, "optB88-vdW against rev-vdW-DF2": {"on_each_member's_sign": {"agree": 17, "disagree": 0}, "on_each_pair's_order": {"agree": 105, "disagree": 1, "too_close_to_tell": 30}, "mean_difference": -1.47, "mean_absolute_difference_as_percent_of_the_mean_size": 3.4, "mean_absolute_difference_in_changes_between_members_as_percent_of_their_mean_size": 27.5}, "RPBE against rev-vdW-DF2": {"on_each_member's_sign": {"agree": 9, "disagree": 0}, "on_each_pair's_order": {"agree": 20, "disagree": 7, "too_close_to_tell": 9}, "mean_difference": -83.3, "mean_absolute_difference_as_percent_of_the_mean_size": 15.8, "mean_absolute_difference_in_changes_between_members_as_percent_of_their_mean_size": 62.9}}}, {"quantity": "the width of the film's window of self-limited growth up to 400 °C, in K (25 for each temperature in it)", "methods_and_checks": ["Our own mean-field simulations of thermal ALD on one face of the film, every 25 °C from 50 to 650 °C, with rate constants from plane-wave DFT: rev-vdW-DF2's structures and vibrations, and each functional's single points. The model has only the film's own surface and buries free carbon only where a quantity says so, so it can miss the decomposition that ends a real window. It assumes that by-products never return, so that an uphill cycle can run, that a dose of Si or B limits itself, and that just one layer of a compound film can react in a cycle, and mixes freely. It also assumes that H and a co-reactant's own species don't crowd the precursor's, though in DFT's layers they do. Many windows rest on that, so a note gives rev-vdW-DF2's value with shared crowding where it differs. Each cycle has its own list of steps, whose choice can change a carbon-bearing precursor's growth hundreds of times, and decide whether there is any. A full layer can jam, since a step's products need their whole size in it, which can give a false lack of growth. Growth counts as the film's where it's near its composition, the precursor doesn't go on depositing with its residues, and no one foreign solid stays favoured, with over one atom a nm² of its foreign elements on the face, through all the doses (in unlimited growth, the precursor's) of the last cycle, or of most of the last ones where they swing. One usually is after some dose, so a real film may be impure. Growth doesn't count as self-limited where a longer dose of the precursor, or of a co-reactant with Al or Zn, was found to raise the deposit steeply, to several layers. All four functionals put every checked deposition from a halide, a carbonyl or RuO4 too far uphill, by about half of its enthalpy's mean size, so a lack of growth, or etching, may be false even where they agree. This model missed our pass mark against published processes (70% of each outcome right, and temperatures within 50 K, better than guessing their median and 75% in order). So did an earlier version, whose cases guided its changes. It ran at its own doses, on flat faces, and is fitted to no case, but wasn't built blind to any. Growth counted, self-limited or not, at any temperature that the paper tried, unless one foreign solid stayed favoured. The figures are rev-vdW-DF2's. Its new cases are too few for a pass. Of 6 processes that grew the metal, it grew it in 3, but all of those are just old cases with one more dose. In 6 that grew an oxide or a nitride, it grew no metal, but nothing else either. For 7 precursors, its temperatures of decomposition were a mean 219 K from the published ones (42% of the absolute temperature; +162 K with its sign), or 120 K (23%; +40 K) if their carbon can become graphite, against 85 K for guessing their median. Many of the published ones are only upper bounds, and one is disputed. On the old cases, which are no test of the changes, it grew the metal in 19 of the 24 that did (RPBE in 4, and rev-vdW-DF2 in 2 if every adsorbate crowds every other), and wrongly in 3 of the 11 that didn't. It was off by 78 K (16%; +58 K) in 18 lowest reported temperatures of growth, against 47 K for guessing, and by 267 K (50%; +255 K) in 8 of decomposition, or 126 K (24%; +37 K) with graphite, against 86 K. Temperatures outside 50 to 650 °C count as those ends, and without graphite 9 of the 15 precursors didn't decompose below 650 °C. Most of the processes that grew the metal burn the ligands of Ru, Rh or Ir, and none confirms the model's growth from a chloride, or of a silicide or an aluminide. The model also missed our pass mark on published processes for Co, Cu, Ni, Pt, W and four nitrides, with no silicide or aluminide among them. They were listed beforehand, but the model was then changed after runs on closely related cycles, and a few weren't calculated. In rev-vdW-DF2 it grew the metal in 13 of 15 that did (7 if every adsorbate crowds every other, and 4 in RPBE), though two of those were only a Cu precursor's own decomposition. The count stayed at 13 until more of nitrogen's steps were added, which made it 14, but that came after these results had been seen, so the gain is no test. It grew the metal in just 2 of 12 more that had been set aside as poorer tests. It grew a conducting nitride in 2 of 10 that did, and only from 450 °C. Of 28 that gave an oxide, another nitride or nothing, it wrongly grew the conductor in 11 (4 with that crowding), and nothing in 14. With O₂ or O₃ as the only co-reactant, all 12 processes of Co, Cu, Ni and W really gave oxides, but it gave the metal in 7. It was off by a mean 122 K (23% of the absolute temperature; +89 K with its sign) in 11 lowest reported temperatures of growth, most of all on the nitrides, against 79 K for guessing their median. In 11 temperatures of decomposition, many only bounds and none on Cu or Ni, it was off by 264 K (51%; +264 K), or 135 K (26%; +84 K) with graphite, against 66 K. Those figures count as 650 °C the 2 that didn't grow below that, and the 7 that didn't decompose (1 with graphite)."], "members": [{"member": "Rh(C2H4)2(acac)", "note": "The precursor's own deposition leaves 75 K of rev-vdW-DF2's window if its carbon can also become graphite with no barrier. The model keeps such atoms on top, for another dose to remove, so a real film may be less pure, or that solid. The precursor's carbon has no sink in the model's main runs, so any that stays shuts the face, and limits the growth by assumption. A lack of deposition by the precursor alone, or a window's upper end, is therefore no sign that it's stable. That rate is an upper bound, and the pressure can be several powers of ten off, so any etching, onset or end of growth there is unsure. Up to 400 °C the film is etched as RhO2 in only some functionals (375 to 400 °C in RPBE), so that may be their error. At 375 °C that gas's vapour pressure is about 1e-17 Pa in rev-vdW-DF2, 1e-23 Pa in r²SCAN+rVV10, 1e-18 Pa in optB88-vdW and 1e-5 Pa in RPBE.", "RPBE": 0.0}, {"member": "Rh(C2H4)2Cp", "note": "The model keeps such atoms on top, for another dose to remove, so a real film may be less pure, or that solid. The precursor's carbon has no sink in the model's main runs, so any that stays shuts the face, and limits the growth by assumption. A lack of deposition by the precursor alone, or a window's upper end, is therefore no sign that it's stable. That rate is an upper bound, and the pressure can be several powers of ten off, so any etching, onset or end of growth there is unsure. Up to 400 °C the film is etched as RhO2 in only some functionals (375 to 400 °C in RPBE), so that may be their error. At 375 °C that gas's vapour pressure is about 1e-17 Pa in rev-vdW-DF2, 1e-23 Pa in r²SCAN+rVV10, 1e-18 Pa in optB88-vdW and 1e-5 Pa in RPBE.", "r²SCAN+rVV10": 300.0, "RPBE": 0.0}, {"member": "Rh(CH2CHCH2)(CO)2", "note": "With shared crowding, 175 K. At 175 °C rev-vdW-DF2 favours solid C after Rh(CH2CHCH2)(CO)2, by 1.19 eV an atom; and RhO2 after O2, by 0.36 eV an atom. The model keeps such atoms on top, for another dose to remove, so a real film may be less pure, or that solid. Its outcome depends on steps whose tops weren't found. The precursor's carbon has no sink in the model's main runs, so any that stays shuts the face, and limits the growth by assumption. A lack of deposition by the precursor alone, or a window's upper end, is therefore no sign that it's stable. That rate is an upper bound, and the pressure can be several powers of ten off, so any etching, onset or end of growth there is unsure."}, {"member": "Rh(CH2CHCH2)3", "note": "The precursor's own deposition leaves 50 K of rev-vdW-DF2's window if its carbon can also become graphite with no barrier. The model keeps such atoms on top, for another dose to remove, so a real film may be less pure, or that solid. Its outcome depends on steps whose tops weren't found. As the precursor lands, a ligand already lets go of much of its hold on the metal, so its binding includes that, and its first barriers aren't those of the whole molecule. Whether a search finds such a form is partly chance, and can make similar precursors' binding differ by over 2 eV. The precursor's carbon has no sink in the model's main runs, so any that stays shuts the face, and limits the growth by assumption. A lack of deposition by the precursor alone, or a window's upper end, is therefore no sign that it's stable. In the other limit, if its carbon can also become graphite with no barrier, which may be too easy, the precursor alone first goes on depositing at 175 °C in rev-vdW-DF2. That rate is an upper bound, and the pressure can be several powers of ten off, so any etching, onset or end of growth there is unsure. Up to 400 °C the film is etched as RhO2 in only some functionals (400 °C in RPBE), so that may be their error. At 400 °C that gas's vapour pressure is about 1e-16 Pa in rev-vdW-DF2, 1e-21 Pa in r²SCAN+rVV10, 1e-17 Pa in optB88-vdW and 1e-4 Pa in RPBE.", "optB88-vdW": 175.0}, {"member": "Rh(CH2CHCHCH2)Cp", "note": "The model keeps such atoms on top, for another dose to remove, so a real film may be less pure, or that solid. As the precursor lands, a ligand already lets go of much of its hold on the metal, so its binding includes that, and its first barriers aren't those of the whole molecule. Whether a search finds such a form is partly chance, and can make similar precursors' binding differ by over 2 eV. The precursor's carbon has no sink in the model's main runs, so any that stays shuts the face, and limits the growth by assumption. A lack of deposition by the precursor alone, or a window's upper end, is therefore no sign that it's stable. In the other limit, if its carbon can also become graphite with no barrier, which may be too easy, the precursor alone first goes on depositing at 450 °C in rev-vdW-DF2. That rate is an upper bound, and the pressure can be several powers of ten off, so any etching, onset or end of growth there is unsure. Up to 400 °C the film is etched as RhO2 in only some functionals (400 °C in RPBE), so that may be their error. At 400 °C that gas's vapour pressure is about 1e-16 Pa in rev-vdW-DF2, 1e-21 Pa in r²SCAN+rVV10, 1e-17 Pa in optB88-vdW and 1e-4 Pa in RPBE."}, {"member": "Rh(EtCp)(CO)2", "note": "The precursor's own deposition leaves 225 K of rev-vdW-DF2's window if its carbon can also become graphite with no barrier. The model keeps such atoms on top, for another dose to remove, so a real film may be less pure, or that solid. The precursor's carbon has no sink in the model's main runs, so any that stays shuts the face, and limits the growth by assumption. A lack of deposition by the precursor alone, or a window's upper end, is therefore no sign that it's stable. That rate is an upper bound, and the pressure can be several powers of ten off, so any etching, onset or end of growth there is unsure.", "optB88-vdW": 300.0, "RPBE": 0.0}, {"member": "Rh(EtCp)(chd)", "note": "The model keeps such atoms on top, for another dose to remove, so a real film may be less pure, or that solid. The precursor's carbon has no sink in the model's main runs, so any that stays shuts the face, and limits the growth by assumption. A lack of deposition by the precursor alone, or a window's upper end, is therefore no sign that it's stable. That rate is an upper bound, and the pressure can be several powers of ten off, so any etching, onset or end of growth there is unsure. Up to 400 °C the film is etched as RhO2 in only some functionals (375 to 400 °C in RPBE), so that may be their error. At 375 °C that gas's vapour pressure is about 1e-17 Pa in rev-vdW-DF2, 1e-23 Pa in r²SCAN+rVV10, 1e-18 Pa in optB88-vdW and 1e-5 Pa in RPBE.", "optB88-vdW": 300.0, "RPBE": 0.0}, {"member": "Rh(EtCp)(cod)", "note": "With shared crowding, 75 K. The precursor's own deposition leaves 175 K of rev-vdW-DF2's window if its carbon can also become graphite with no barrier. The model keeps such atoms on top, for another dose to remove, so a real film may be less pure, or that solid. The precursor's carbon has no sink in the model's main runs, so any that stays shuts the face, and limits the growth by assumption. A lack of deposition by the precursor alone, or a window's upper end, is therefore no sign that it's stable. That rate is an upper bound, and the pressure can be several powers of ten off, so any etching, onset or end of growth there is unsure. Such swings need the model's uniform layer, and may not be real. Up to 400 °C the film is etched as RhO2 in only some functionals (375 to 400 °C in RPBE), so that may be their error. At 375 °C that gas's vapour pressure is about 1e-17 Pa in rev-vdW-DF2, 1e-23 Pa in r²SCAN+rVV10, 1e-18 Pa in optB88-vdW and 1e-5 Pa in RPBE.", "optB88-vdW": 300.0, "RPBE": 0.0}, {"member": "Rh(Me-amd)(CO)2", "note": "With shared crowding, 75 K. The precursor's own deposition leaves 75 K of rev-vdW-DF2's window if its carbon can also become graphite with no barrier. The model keeps such atoms on top, for another dose to remove, so a real film may be less pure, or that solid. Its outcome depends on steps whose tops weren't found. The precursor's carbon has no sink in the model's main runs, so any that stays shuts the face, and limits the growth by assumption. A lack of deposition by the precursor alone, or a window's upper end, is therefore no sign that it's stable. That rate is an upper bound, and the pressure can be several powers of ten off, so any etching, onset or end of growth there is unsure. Only thresholds tell the two apart, so it may still rise in step with the dose. At 175 °C in optB88-vdW the cycles don't settle, but swing, and their mean is given. Such swings need the model's uniform layer, and may not be real."}, {"member": "Rh(MeCp)(chd)", "note": "The model keeps such atoms on top, for another dose to remove, so a real film may be less pure, or that solid. The precursor's carbon has no sink in the model's main runs, so any that stays shuts the face, and limits the growth by assumption. A lack of deposition by the precursor alone, or a window's upper end, is therefore no sign that it's stable. In the other limit, if its carbon can also become graphite with no barrier, which may be too easy, the precursor alone first goes on depositing at 375 °C in rev-vdW-DF2. That rate is an upper bound, and the pressure can be several powers of ten off, so any etching, onset or end of growth there is unsure. Such swings need the model's uniform layer, and may not be real. Up to 400 °C the film is etched as RhO2 in only some functionals (375 to 400 °C in RPBE), so that may be their error. At 375 °C that gas's vapour pressure is about 1e-17 Pa in rev-vdW-DF2, 1e-23 Pa in r²SCAN+rVV10, 1e-18 Pa in optB88-vdW and 1e-5 Pa in RPBE.", "RPBE": 0.0}, {"member": "Rh(acac)(CO)2", "note": "The precursor's own deposition leaves 50 K of rev-vdW-DF2's window if its carbon can also become graphite with no barrier. The model keeps such atoms on top, for another dose to remove, so a real film may be less pure, or that solid. The precursor's carbon has no sink in the model's main runs, so any that stays shuts the face, and limits the growth by assumption. A lack of deposition by the precursor alone, or a window's upper end, is therefore no sign that it's stable. That rate is an upper bound, and the pressure can be several powers of ten off, so any etching, onset or end of growth there is unsure. Up to 400 °C the film is etched as RhO2 in only some functionals (400 °C in RPBE), so that may be their error. At 400 °C that gas's vapour pressure is about 1e-16 Pa in rev-vdW-DF2, 1e-21 Pa in r²SCAN+rVV10, 1e-17 Pa in optB88-vdW and 1e-4 Pa in RPBE.", "RPBE": 175.0}, {"member": "Rh(acac)(cod)", "note": "With shared crowding, 50 K. The precursor's own deposition leaves 225 K of rev-vdW-DF2's window if its carbon can also become graphite with no barrier. The model keeps such atoms on top, for another dose to remove, so a real film may be less pure, or that solid. The precursor's carbon has no sink in the model's main runs, so any that stays shuts the face, and limits the growth by assumption. A lack of deposition by the precursor alone, or a window's upper end, is therefore no sign that it's stable. In the other limit, if its carbon can also become graphite with no barrier, which may be too easy, the precursor alone first goes on depositing at 375 °C in rev-vdW-DF2. That rate is an upper bound, and the pressure can be several powers of ten off, so any etching, onset or end of growth there is unsure. Up to 400 °C the film is etched as RhO2 in only some functionals (375 to 400 °C in RPBE), so that may be their error. At 375 °C that gas's vapour pressure is about 1e-17 Pa in rev-vdW-DF2, 1e-23 Pa in r²SCAN+rVV10, 1e-18 Pa in optB88-vdW and 1e-5 Pa in RPBE.", "RPBE": 0.0}, {"member": "Rh(acac)3", "note": "The model keeps such atoms on top, for another dose to remove, so a real film may be less pure, or that solid. The precursor's carbon has no sink in the model's main runs, so any that stays shuts the face, and limits the growth by assumption. A lack of deposition by the precursor alone, or a window's upper end, is therefore no sign that it's stable. In the other limit, if its carbon can also become graphite with no barrier, which may be too easy, the precursor alone first goes on depositing at 225 °C in rev-vdW-DF2. That rate is an upper bound, and the pressure can be several powers of ten off, so any etching, onset or end of growth there is unsure. Up to 400 °C the film is etched as RhO2 in only some functionals (375 to 400 °C in RPBE), so that may be their error. At 375 °C that gas's vapour pressure is about 1e-17 Pa in rev-vdW-DF2, 1e-23 Pa in r²SCAN+rVV10, 1e-18 Pa in optB88-vdW and 1e-5 Pa in RPBE.", "optB88-vdW": 300.0, "RPBE": 0.0}, {"member": "Rh(cod)Cp", "note": "The model keeps such atoms on top, for another dose to remove, so a real film may be less pure, or that solid. The precursor's carbon has no sink in the model's main runs, so any that stays shuts the face, and limits the growth by assumption. A lack of deposition by the precursor alone, or a window's upper end, is therefore no sign that it's stable. In the other limit, if its carbon can also become graphite with no barrier, which may be too easy, the precursor alone first goes on depositing at 375 °C in rev-vdW-DF2. That rate is an upper bound, and the pressure can be several powers of ten off, so any etching, onset or end of growth there is unsure. Such swings need the model's uniform layer, and may not be real. Up to 400 °C the film is etched as RhO2 in only some functionals (375 to 400 °C in RPBE), so that may be their error. At 375 °C that gas's vapour pressure is about 1e-17 Pa in rev-vdW-DF2, 1e-23 Pa in r²SCAN+rVV10, 1e-18 Pa in optB88-vdW and 1e-5 Pa in RPBE.", "RPBE": 0.0}, {"member": "Rh(hfac)(CO)2", "note": "The model keeps such atoms on top, for another dose to remove, so a real film may be less pure, or that solid. Its outcome depends on steps whose tops weren't found. The precursor's carbon has no sink in the model's main runs, so any that stays shuts the face, and limits the growth by assumption. A lack of deposition by the precursor alone, or a window's upper end, is therefore no sign that it's stable. In the other limit, if its carbon can also become graphite with no barrier, which may be too easy, the precursor alone still stops up to 650 °C in rev-vdW-DF2. Other residues, or fragments that don't reach bare C, can still shut the face, so that is no sign of stability either. That rate is an upper bound, and the pressure can be several powers of ten off, so any etching, onset or end of growth there is unsure. Up to 400 °C the film is etched as RhO2 in only some functionals (400 °C in RPBE), so that may be their error. At 400 °C that gas's vapour pressure is about 1e-16 Pa in rev-vdW-DF2, 1e-21 Pa in r²SCAN+rVV10, 1e-17 Pa in optB88-vdW and 1e-4 Pa in RPBE.", "optB88-vdW": 300.0, "RPBE": 175.0}, {"member": "RhCl3", "note": "With shared crowding, 175 K. At 175 °C rev-vdW-DF2 favours solid RhO2 after O2, by 0.36 eV an atom. The model keeps such atoms on top, for another dose to remove, so a real film may be less pure, or that solid. That rate is an upper bound, and the pressure can be several powers of ten off, so any etching, onset or end of growth there is unsure. In rev-vdW-DF2, if it is as volatile as RhI3, RhCl3's dose is over 10,000 times its vapour pressure at 50 to 575 °C, so it would probably just condense there. The model doesn't let it, so any growth there may be false.", "r²SCAN+rVV10": 175.0, "optB88-vdW": 175.0, "RPBE": 100.0}, {"member": "RhCp(CO)2", "note": "The model keeps such atoms on top, for another dose to remove, so a real film may be less pure, or that solid. The precursor's carbon has no sink in the model's main runs, so any that stays shuts the face, and limits the growth by assumption. A lack of deposition by the precursor alone, or a window's upper end, is therefore no sign that it's stable. In the other limit, if its carbon can also become graphite with no barrier, which may be too easy, the precursor alone first goes on depositing at 400 °C in rev-vdW-DF2. That rate is an upper bound, and the pressure can be several powers of ten off, so any etching, onset or end of growth there is unsure. "}, {"member": "RhH(CO)4", "note": "With shared crowding, 25 K. At 75 °C rev-vdW-DF2 favours solid RhO2 after O2, by 0.36 eV an atom. The model keeps such atoms on top, for another dose to remove, so a real film may be less pure, or that solid. The precursor's carbon has no sink in the model's main runs, so any that stays shuts the face, and limits the growth by assumption. A lack of deposition by the precursor alone, or a window's upper end, is therefore no sign that it's stable. In the other limit, if its carbon can also become graphite with no barrier, which may be too easy, the precursor alone first goes on depositing at 75 °C in rev-vdW-DF2. That rate is an upper bound, and the pressure can be several powers of ten off, so any etching, onset or end of growth there is unsure.", "RPBE": 0.0}, {"member": "RhH(PF3)4", "note": "That rate is an upper bound, and the pressure can be several powers of ten off, so any etching, onset or end of growth there is unsure. Only thresholds tell the two apart, so it may still rise in step with the dose. Up to 400 °C the film is etched as RhO2 in only some functionals (375 to 400 °C in RPBE), so that may be their error. At 375 °C that gas's vapour pressure is about 1e-17 Pa in rev-vdW-DF2, 1e-23 Pa in r²SCAN+rVV10, 1e-18 Pa in optB88-vdW and 1e-5 Pa in RPBE.", "r²SCAN+rVV10": 0.0, "optB88-vdW": 0.0, "RPBE": 0.0}, {"member": "[RhCl(CO)2]2", "note": "The precursor's carbon has no sink in the model's main runs, so any that stays shuts the face, and limits the growth by assumption. A lack of deposition by the precursor alone, or a window's upper end, is therefore no sign that it's stable. That rate is an upper bound, and the pressure can be several powers of ten off, so any etching, onset or end of growth there is unsure. At 75 °C in optB88-vdW the face grows under a layer of RhCl3*, whose volatility is assumed and whose size is rough, so that growth may be false.", "optB88-vdW": 225.0}, {"member": "[RhCl(PF3)2]2", "note": "The model keeps such atoms on top, for another dose to remove, so a real film may be less pure, or that solid. That rate is an upper bound, and the pressure can be several powers of ten off, so any etching, onset or end of growth there is unsure. Such swings need the model's uniform layer, and may not be real."}]}]}